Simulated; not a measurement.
{"material": "perovskite BaTiO₃ with 7 Sn for Ti in 8 formula units, with its cations in a quasi-random order, stress-free", "wanted": "its energy against competing phases", "series": ["perovskite BaTiO₃ with 7 M for Ti in 8 formula units, with its cations in a quasi-random order, stress-free: M changes", "perovskite ATiO₃ with 7 Sn for Ti in 8 formula units, with its cations in a quasi-random order, stress-free: A changes", "perovskite BaTiO₃ with n times 1 Sn for Ti, with its cations in a quasi-random order, stress-free: the share changes"], "method": "Plane-wave PAW DFT in VASP 6.6.1 (a patched build, r10), at 0 K and without spin, in a neutral periodic cell, Ba₈TiSn₇O₂₄. It has a cutoff of 600 eV, mostly the GW potentials, a correction for Pulay stress, and 8 k-points, moved a quarter of a step off Γ. Its cations' order is the one in that cell whose pair correlations are nearest to a random alloy's. The learned potential PET-MAD searched for distortions from 34 shaken starts, and PBEsol relaxed its lowest minimum. Each functional relaxed the atoms and the lattice itself, and went on downhill wherever a vibration at Γ was unstable, alone or with a strain, whose stiffness was taken from the learned potential. So only distortions with this cell's period were tried. Each other phase has its own search and relaxations, in a cell and on a k-mesh of its own. HSE06's energies are for the r²SCAN+rVV10 structures, as PBEsol's on a fine k-mesh plus the hybrid's change from it on a coarse one.", "definitions": "A formula unit is that of the undoped host, BaTiO₃, with its share of any added or missing atoms. Energies have no zero-point or thermal part, and no surfaces. A cell's framework is the bonds of the cations on Ti's sites, up to 1.3 times each one's mean length. The cell counts as its phase while it keeps most of the ideal framework's bonds, gains few others, and keeps roughly its shape, so it may be tilted, distorted, or rebuilt around a dopant. Coordinations are Hoppe's effective ones. Other compounds of these elements, which weren't tried, may lie lower.", "known_errors": ["These energies have no check against measurements for such oxides.", "In four cases, finer k-meshes moved these energies by up to 1.5 meV per formula unit (6% of that difference), and HSE06's by up to 4 meV (1% of that one).", "A doped cell is one arrangement, and not an average over them. So the arrangement, and the cell's shape, can decide the sign of a change, and of a trend with the share.", "The learned potential slightly favours polar forms. Of the first 135 cells that were searched again from another seed, two ended lower, by 1 and 4 meV per formula unit. "], "a_formula_unit_could_split_into": {"perovskite BaTiO₃": 0.125, "perovskite BaSnO₃": 0.875}, "its energy over the compounds into which it could split, in meV per formula unit": {"r²SCAN+rVV10": -0.4, "PBEsol": -0.7, "LDA": -3.6, "HSE06": 5.5, "methods_agree_on_the_sign": "no"}, "each_phase_in_r²SCAN+rVV10": {"perovskite": {"space_group": "Pm-3m", "a_b_c_A": [4.104, 4.104, 4.104], "volume_per_formula_unit_A3": 69.14, "mean_bond_A_and_coordination": {"Ba": [2.902, 12.0], "Sn": [2.059, 6.0], "Ti": [1.997, 6.0]}, "framework's_bonds": {"ideal": 48, "lost": 0, "new": 0}, "largest_shift_from_an_ideal_site_A": 0.05, "HSE06_gap_eV": 3.32}, "perovskite BaTiO₃": {"space_group": "R3m", "a_b_c_A": [4.005, 4.005, 4.007], "volume_per_formula_unit_A3": 64.27, "mean_bond_A_and_coordination": {"Ba": [2.829, 11.9], "Ti": [1.952, 5.1]}, "framework's_bonds": {"ideal": 24, "lost": 0, "new": 0}, "largest_shift_from_an_ideal_site_A": 0.19, "HSE06_gap_eV": 3.87}, "perovskite BaSnO₃": {"space_group": "Pm-3m", "a_b_c_A": [4.121, 4.121, 4.121], "volume_per_formula_unit_A3": 69.98, "mean_bond_A_and_coordination": {"Ba": [2.914, 12.0], "Sn": [2.06, 6.0]}, "framework's_bonds": {"ideal": 24, "lost": 0, "new": 0}, "largest_shift_from_an_ideal_site_A": 0.0, "HSE06_gap_eV": 2.63}}, "run_times": ["a search with the learned potential PET-MAD, 3 runs (20 to 40 atoms): 73 to 122 s each on 16 vCPUs (AMD EPYC).", "PBEsol relaxation in VASP, 2 runs (40 atoms): 410 to 424 s each on 32 vCPUs (AMD EPYC).", "PBEsol forces on displaced atoms in VASP (40 atoms): 1,546 s on 32 vCPUs (AMD EPYC).", "r²SCAN+rVV10 relaxation in VASP (40 atoms): 1,204 s on 32 vCPUs (Intel Xeon).", "PBEsol permittivity and Born charges by perturbation theory in VASP, 2 runs (40 atoms): 2,891 to 2,951 s each on 32 vCPUs (AMD EPYC).", "r²SCAN+rVV10 forces on displaced atoms in VASP, 2 runs (40 atoms): 808 to 1,143 s each on 32 vCPUs (AMD EPYC, Intel Xeon).", "r²SCAN+rVV10 relaxation under constant forces in VASP (40 atoms): 1,190 s on 32 vCPUs (AMD EPYC).", "r²SCAN+rVV10 levels on a fine mesh in VASP (40 atoms): 1,088 s on 32 vCPUs (Intel Xeon).", "PBEsol relaxation under constant forces in VASP (40 atoms): 359 s on 32 vCPUs (AMD EPYC).", "PBEsol levels on a fine mesh in VASP, 2 runs (40 atoms): 664 to 756 s each on 32 vCPUs (AMD EPYC).", "LDA relaxation in VASP (40 atoms): 361 s on 32 vCPUs (AMD EPYC).", "LDA forces on displaced atoms in VASP, 2 runs (40 atoms): 294 to 835 s each on 32 vCPUs (AMD EPYC).", "LDA permittivity and Born charges by perturbation theory in VASP (40 atoms): 2,405 s on 32 vCPUs (AMD EPYC).", "LDA relaxation under constant forces in VASP (40 atoms): 418 s on 32 vCPUs (AMD EPYC).", "LDA levels on a fine mesh in VASP (40 atoms): 807 s on 32 vCPUs (AMD EPYC).", "HSE06 single point in VASP, 3 runs (20 to 40 atoms): 410 to 1,460 s each on 32 vCPUs (AMD EPYC).", "dielectric-dependent hybrid single point in VASP (40 atoms): 1,307 s on 32 vCPUs (AMD EPYC).", "PBEsol relaxation in VASP, 7 runs (20 atoms): 140 to 409 s each on 16 vCPUs (AMD EPYC, Intel Xeon).", "PBEsol forces on displaced atoms in VASP, 4 runs (20 atoms): 578 to 845 s each on 16 vCPUs (AMD EPYC).", "r²SCAN+rVV10 relaxation in VASP, 2 runs (20 atoms): 628 to 1,662 s each on 16 vCPUs (AMD EPYC).", "PBEsol permittivity and Born charges by perturbation theory in VASP, 2 runs (20 atoms): 1,086 to 1,120 s each on 16 vCPUs (AMD EPYC, Intel Xeon).", "r²SCAN+rVV10 forces on displaced atoms in VASP, 4 runs (20 atoms): 716 to 1,218 s each on 16 vCPUs (AMD EPYC).", "LDA relaxation in VASP, 2 runs (20 atoms): 174 to 349 s each on 16 vCPUs (AMD EPYC, Intel Xeon).", "LDA forces on displaced atoms in VASP, 2 runs (20 atoms): 438 to 547 s each on 16 vCPUs (AMD EPYC).", "PBEsol levels on a fine mesh in VASP, 2 runs (20 atoms): 127 to 291 s each on 16 vCPUs (AMD EPYC, Intel Xeon)."]}